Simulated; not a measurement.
{"material": "I4/mmm Y₂BiO₂(001) on P6₃/mmc AgCoO₂(10-12)", "family": "metals on semiconductors and insulators", "design": {"substrate": "AgCoO2", "film": "Y2BiO2", "fit": 1}, "method": "One abrupt interface between two stoichiometric slabs in vacuum, at 0 K, with the film strained to the substrate. Indices are on the axes of each space group's standard setting. Each crystal was relaxed beforehand in r²SCAN+rVV10 in VASP. The learned potential PET-MAD ranked its faces and endings, and with D3 chose the arrangement, and but for magnetic metals and some other magnets set the film's thinning and inner displacements and each slab's far face, which DFT holds as they are. r²SCAN+rVV10 in our DFT code (PAW, 480 eV, dipole correction) relaxed up to 6 Å on each side of the interface, and the same atoms of each slab alone, for up to three pairs of endings. The values are those of the pair with the highest work of separation less the cost of its two cuts, which is the potential's less what the bare slabs gain in DFT. Band edges are those of the unstrained bulk crystals in HSE06, plus any spin–orbit shift from r²SCAN in VASP, lined up by the atoms' potentials in each slab's middle, and followed to the interface along any field there.", "check_against_measurements": {"summary": "The barriers were compared with published measurements on 249 pairs, whatever face was measured and with a pair's two barriers related by its measured gap, and were 0.45 eV off for electrons and 0.53 for holes (root mean square), with the largest misses on wide gaps. Their differences between two substrates under one metal beat predicting none, though for electrons only narrowly without the gaps of over 5 eV, but those between two metals on one substrate didn't: they were 0.44 eV off against 0.38, though 70% of those measured at 0.2 eV or more had the right sign. The works were compared with those of 62 pairs, mostly from liquid drops on ceramics or glass and then raised by 28% (the median by which the solid metals' calculated surface energies exceed their liquids' measured surface tensions), and were 0.76 J/m² too high on average, most of all on nitrides, SiC and diamond, and their differences were worse than predicting none (1.04 against 0.54 J/m²). The dipole is unchecked. Where two metals' barriers were calculated to differ by 0.65 eV or more, the measured difference was typically a third of that, so a ranking of metals is the calculation's, and may not hold in real contacts. The 25 electron barriers that were calculated at 0.6 eV or less, with 1.5 eV or more for holes, were 0.5 eV too low on average. About a fifth of the library was added after this comparison: most of its magnets, ordered alloys and semimetals, every crystal of over 24 atoms, and those with Pr, Nd or a noble gas. Eleven electron barriers with those metals, seven of them Cr's, were then 0.77 eV off, or 0.43 without Cr on BN, which was 2.2 eV too low. Three more were stopped unfinished.", "properties": {"electron barrier": {"bar": "missed, with an error in a change of substrate of 0.63 eV, against a bar of 0.40 and 1.31 for predicting no change", "least_change_taken_as_resolved": "0.65 eV"}, "hole barrier": {"bar": "missed, with an error in a change of substrate of 0.80 eV, against a bar of 0.40 and 1.71 for predicting no change", "least_change_taken_as_resolved": "0.8 eV"}}, "failed": {"a barrier's change between two metals on one substrate": "an error of 0.44 eV, against a bar of 0.40 and 0.38 for predicting no change", "work of separation": "an error in a change of 1.04 J/m², against a bar of 0.45 and 0.54 for predicting no change"}}, "warnings": ["Nothing tests how far the two crystals would react in time, or whether this interface could be grown. Other faces, endings or oxygen contents can give very different values."], "caution": "Some of these results are doubtful; see the notes after them.", "substrate": {"formula": "AgCoO2", "space_group": "P6_3/mmc", "lattice_lengths_A": [2.853, 2.853, 12.242], "face": "(10-12)", "cells_in_the_ending": 1, "outer_planes_before_relaxing": "O, AgO at 0.7 Å, Co₂ at 1.1 Å, AgO at 1.5 Å (the cut goes through a plane of O₂, and leaves it partly filled, with O)", "on_the_relaxed_bare_face": "each element's outermost atom lies at a depth of 0.0 Å for O, 0.7 Å for Ag and 1.0 Å for Co", "hse06_gap_eV": 2.8, "r2scan_rvv10_gap_without_spin_orbit_coupling_eV": 1.12, "spin_orbit_coupling_included": true, "bare_ionisation_energy_eV": 7.05, "bare_electron_affinity_eV": 4.26}, "film": {"formula": "Y2BiO2", "space_group": "I4/mmm", "lattice_lengths_A": [3.855, 3.855, 13.401], "face": "(001)", "cells_in_the_ending": 1, "outer_planes_before_relaxing": "Y, O₂ at 1.1 Å, Y at 2.2 Å", "on_the_relaxed_bare_face": "each element's outermost atom lies at a depth of 0.0 Å for Y, 1.0 Å for O and 4.2 Å for Bi", "note": "The lattice lengths are the unstrained crystal's, and the bare levels the strained film's.", "bare_work_function_eV": 4.03}, "fit": "5 cells of Y₂BiO₂(001) on 2 of AgCoO₂(10-12), with [1-10] along [1-210], in 75.3 Å² and 210 atoms; the film is strained by +4.7% and −3.1% in the plane and −0.2% along its normal", "values": {"electron_barrier_eV": 0.86, "hole_barrier_eV": 1.93, "work_of_separation_J_per_m2": 3.25, "shortest_distance_across_A": 2.23, "interface_dipole_eV": -1.1}, "standard_errors": {}, "definitions": {"electron_barrier_eV": "The substrate's conduction edge less the Fermi level.", "hole_barrier_eV": "The Fermi level less the substrate's valence edge.", "work_of_separation_J_per_m2": "The energy to part the interface into two relaxed slabs, with the film still strained.", "shortest_distance_across_A": "The shortest distance between an atom of the substrate and one of the film.", "interface_dipole_eV": "How far joining raises the film's levels against the substrate's, from where a common vacuum level puts them."}, "search": ["the learned potential PET-MAD, with D3's dispersion, relaxed 32 placings of 4 pairs of endings, and has a work of separation of 3.27 J/m² for this one", "AgCoO₂ ends, before relaxing and in one cell of its face, in O, AgO at 0.7 Å, Co₂ at 1.1 Å, AgO at 1.5 Å (the cut goes through a plane of O₂, and leaves it partly filled, with O)", "Y₂BiO₂ ends, before relaxing and in one cell of its face, in Y, O₂ at 1.1 Å, Y at 2.2 Å"], "other_endings": ["in the same DFT with AgCoO₂ ending in Ag, O at 0.8 Å, O at 1.5 Å, Co₂ at 1.9 Å (the cut goes through a plane of O₂, and leaves it partly filled, with O), which ranks 0.21 J/m² behind: electron barrier 1.27 eV, hole barrier 1.52 eV, dipole −0.47 eV and work of separation 2.98 J/m², with a bare ionisation energy of 6.02 eV for AgCoO₂ and Y–O nearest across (its joined cell's furthest atom, of O, moved 2.27 Å; less sure, for states deep in a bare slab's gap and a rearranged joined cell)"], "bonding": "shortest distance across 2.23 Å (Y–O, the film's atom first); contacts within 1.17 times their covalent radii and 0.7 Å of both atoms' shortest: Y–O 9.3 per nm² at 2.23–2.85 Å, Y–Ag 1.3 per nm² at 2.72 Å, Y–Co 4.0 per nm² at 2.83–2.94 Å", "structure": {"cell_A": [[-5.706, 0.0, 0.0], [-2.853, -13.202, 0.0], [0.0, 0.0, 50.4]], "symbols": "O O Ag Co Co Ag O O O O Ag Co Co Ag O O O O Ag Co Co Ag O O O O Ag Co Co Ag O O O O Ag Co Co Ag O O O O Ag Co Co Ag O O O O Ag Co Co Ag O O O O Ag Co Co Ag O O O O Ag Co Co Ag O O O O Ag Co Co Ag O O O O Ag Co Co Ag O O O O Ag Co Co Ag O O O O Ag Co Co Ag O O O O Ag Co Co Ag O O O O Ag Co Co Ag O O O O Ag Co Co Ag O O O O Ag Co Co Ag O O O O Ag Co Co Ag O O O O Ag Co Co Ag O O O O Ag Co Co Ag O O Bi Y O O Y Bi Y O O Y Bi Y O O Y Bi Y O O Y Bi Y O O Y Bi Y O O Y Bi Y O O Y Bi Y O O Y Bi Y O O Y Bi Y O O Y", "substrate_atoms": 160, "positions_from_the_learned_potential_A": [[-5.71, -7.92, 7.45], [-4.28, -2.96, 8.13], [-4.28, -11.72, 8.07], [-4.28, -8.3, 8.46], [-5.71, -1.87, 8.56], [-4.28, -4.93, 8.76], [-4.28, -0.62, 8.85], [-5.71, -8.91, 9.63], [-4.28, -6.85, 9.63], [-5.7, -1.99, 10.39], [-5.71, -10.87, 10.34], [-5.71, -7.41, 10.76], [-4.28, -0.8, 10.75], [-5.71, -3.98, 11.1], [-5.7, -12.82, 11.15], [-4.28, -7.97, 11.88], [-5.71, -5.9, 11.92], [-4.28, -1.06, 12.64], [-4.28, -9.94, 12.64], [-4.28, -6.47, 13.04], [-5.71, -13.07, 13.04], [-4.28, -3.02, 13.42], [-4.28, -11.88, 13.44], [-5.71, -7.05, 14.16], [-4.28, -4.97, 14.21], [-5.71, -0.15, 14.92], [-2.85, -9.0, 14.95], [-5.71, -5.55, 15.33], [-4.28, -12.15, 15.33], [-5.71, -2.09, 15.71], [-2.85, -10.95, 15.73], [-4.28, -6.13, 16.45], [-5.71, -4.04, 16.5], [-4.28, -12.42, 17.21], [-4.28, -8.08, 17.24], [-4.28, -4.62, 17.62], [-5.71, -11.22, 17.62], [-4.28, -1.17, 18.0], [-4.28, -10.03, 18.02], [-2.85, -5.2, 18.74], [-4.28, -3.12, 18.79], [-5.71, -11.5, 19.51], [-2.85, -7.15, 19.53], [-5.71, -3.7, 19.91], [-4.28, -10.3, 19.91], [-5.71, -0.24, 20.29], [-2.85, -9.1, 20.31], [-4.28, -4.28, 21.03], [-5.71, -2.19, 21.08], [-4.28, -10.57, 21.8], [-4.28, -6.23, 21.82], [-4.28, -2.77, 22.2], [-5.71, -9.38, 22.2], [-4.28, -12.52, 22.58], [-4.28, -8.18, 22.61], [-2.85, -3.36, 23.32], [-4.28, -1.27, 23.37], [-5.71, -9.65, 24.09], [-2.85, -5.3, 24.11], [-5.71, -1.85, 24.49], [-4.28, -8.45, 24.49], [-5.71, -11.61, 24.85], [-2.85, -7.26, 24.9], [-4.28, -2.43, 25.62], [-5.7, -0.36, 25.66], [-4.28, -8.68, 26.39], [-4.27, -4.35, 26.4], [-4.27, -0.93, 26.78], [-5.71, -7.48, 26.77], [-4.24, -10.64, 27.05], [-4.27, -6.31, 27.16], [-2.84, -1.47, 27.98], [-4.27, -12.6, 27.83], [-5.71, -7.64, 28.66], [-2.85, -3.49, 28.86], [-5.7, -12.97, 29.0], [-4.28, -6.48, 29.02], [-5.7, -9.92, 29.17], [-2.87, -5.48, 29.85], [-4.26, -0.19, 30.22], [-2.85, -7.92, 7.45], [-1.43, -2.96, 8.13], [-7.14, -11.72, 8.07], [-7.13, -8.3, 8.46], [-2.85, -1.87, 8.56], [-1.43, -4.93, 8.76], [-1.43, -0.62, 8.85], [-2.85, -8.91, 9.63], [-7.13, -6.85, 9.63], [-2.85, -1.99, 10.39], [-2.86, -10.87, 10.34], [-2.85, -7.41, 10.76], [-1.43, -0.8, 10.75], [-2.86, -3.98, 11.1], [-2.85, -12.82, 11.15], [-7.13, -7.97, 11.88], [-2.85, -5.9, 11.92], [-1.42, -1.06, 12.64], [-7.13, -9.94, 12.64], [-1.43, -6.47, 13.04], [-2.85, -13.07, 13.04], [-1.43, -3.02, 13.42], [-7.13, -11.88, 13.44], [-2.85, -7.05, 14.16], [-1.43, -4.97, 14.21], [-2.85, -0.15, 14.92], [-5.71, -9.0, 14.95], [-2.85, -5.55, 15.33], [-7.13, -12.15, 15.33], [-2.85, -2.09, 15.71], [-5.71, -10.95, 15.73], [-1.43, -6.13, 16.45], [-2.85, -4.04, 16.5], [-7.13, -12.42, 17.21], [-7.13, -8.08, 17.24], [-1.43, -4.62, 17.62], [-2.85, -11.22, 17.62], [-1.43, -1.17, 18.0], [-7.13, -10.03, 18.02], [-5.71, -5.2, 18.74], [-1.43, -3.12, 18.79], [-2.85, -11.5, 19.51], [-5.71, -7.15, 19.53], [-2.85, -3.7, 19.91], [-7.13, -10.3, 19.91], [-2.85, -0.24, 20.29], [-5.71, -9.1, 20.31], [-1.43, -4.28, 21.03], [-2.85, -2.19, 21.08], [-7.13, -10.57, 21.8], [-1.43, -6.23, 21.82], [-1.43, -2.77, 22.2], [-2.85, -9.38, 22.2], [-7.13, -12.52, 22.58], [-7.13, -8.18, 22.61], [-5.71, -3.36, 23.32], [-1.43, -1.27, 23.37], [-2.85, -9.65, 24.09], [-5.71, -5.3, 24.11], [-2.85, -1.85, 24.49], [-7.13, -8.45, 24.49], [-2.85, -11.62, 24.83], [-5.7, -7.26, 24.88], [-1.43, -2.43, 25.62], [-2.85, -0.36, 25.66], [-7.13, -8.68, 26.39], [-1.44, -4.35, 26.4], [-1.43, -0.93, 26.78], [-2.86, -7.5, 26.8], [-7.17, -10.64, 27.05], [-1.44, -6.3, 27.15], [-5.7, -1.44, 27.94], [-7.12, -12.6, 27.83], [-2.86, -7.69, 28.76], [-5.71, -3.37, 28.68], [-2.84, -13.01, 28.98], [-1.44, -6.48, 29.04], [-2.84, -10.03, 29.54], [-5.71, -5.33, 29.54], [-1.42, -0.18, 30.22], [-2.85, -4.41, 42.95], [-5.69, -4.42, 40.48], [-1.41, -3.1, 39.38], [-1.41, -5.74, 39.38], [-2.84, -4.42, 38.3], [-5.69, -4.42, 36.09], [-2.82, -4.3, 33.69], [-1.39, -5.72, 32.71], [-1.41, -3.05, 32.49], [-5.67, -4.46, 31.59], [-5.7, -7.05, 42.95], [-2.84, -7.06, 40.48], [-4.27, -5.74, 39.38], [-4.27, -8.38, 39.38], [-5.7, -7.06, 38.3], [-2.84, -7.06, 36.09], [-5.68, -7.02, 33.86], [-4.26, -8.35, 32.73], [-4.25, -5.72, 32.72], [-2.82, -7.02, 31.64], [-5.7, -12.33, 42.95], [-2.84, -12.34, 40.48], [-4.27, -11.02, 39.38], [-1.41, -0.46, 39.38], [-5.7, -12.34, 38.3], [-2.84, -12.34, 36.09], [-5.69, -12.35, 34.05], [-1.42, -0.47, 32.99], [-4.26, -11.04, 32.87], [-2.84, -12.45, 31.78], [-2.85, -9.69, 42.95], [-5.69, -9.7, 40.48], [-7.12, -8.38, 39.38], [-7.12, -11.02, 39.38], [-2.84, -9.7, 38.3], [-5.69, -9.7, 36.09], [-2.84, -9.68, 33.9], [-7.12, -11.04, 32.87], [-7.11, -8.35, 32.74], [-5.69, -9.78, 31.88], [-5.7, -1.77, 42.95], [-2.84, -1.78, 40.48], [-4.27, -0.46, 39.38], [-4.27, -3.1, 39.38], [-5.7, -1.78, 38.3], [-2.84, -1.78, 36.09], [-5.68, -1.87, 33.84], [-4.24, -3.05, 32.49], [-4.25, -0.47, 32.99], [-2.83, -1.45, 31.57]], "relaxed_positions_A": [[-5.71, -7.92, 7.45], [-4.28, -2.96, 8.13], [-4.28, -11.72, 8.07], [-4.28, -8.3, 8.46], [-5.71, -1.87, 8.56], [-4.28, -4.93, 8.76], [-4.28, -0.62, 8.85], [-5.71, -8.91, 9.63], [-4.28, -6.85, 9.63], [-5.7, -1.99, 10.39], [-5.71, -10.87, 10.34], [-5.71, -7.41, 10.76], [-4.28, -0.8, 10.75], [-5.71, -3.98, 11.1], [-5.7, -12.82, 11.15], [-4.28, -7.97, 11.88], [-5.71, -5.9, 11.92], [-4.28, -1.06, 12.64], [-4.28, -9.94, 12.64], [-4.28, -6.47, 13.04], [-5.71, -13.07, 13.04], [-4.28, -3.02, 13.42], [-4.28, -11.88, 13.44], [-5.71, -7.05, 14.16], [-4.28, -4.97, 14.21], [-5.71, -0.15, 14.92], [-2.85, -9.0, 14.95], [-5.71, -5.55, 15.33], [-4.28, -12.15, 15.33], [-5.71, -2.09, 15.71], [-2.85, -10.95, 15.73], [-4.28, -6.13, 16.45], [-5.71, -4.04, 16.5], [-4.28, -12.42, 17.21], [-4.28, -8.08, 17.24], [-4.28, -4.62, 17.62], [-5.71, -11.22, 17.62], [-4.28, -1.17, 18.0], [-4.28, -10.03, 18.02], [-2.85, -5.2, 18.74], [-4.28, -3.12, 18.79], [-5.71, -11.5, 19.51], [-2.85, -7.15, 19.53], [-5.71, -3.7, 19.91], [-4.28, -10.3, 19.91], [-5.71, -0.24, 20.29], [-2.85, -9.1, 20.31], [-4.28, -4.28, 21.03], [-5.71, -2.19, 21.08], [-4.28, -10.57, 21.8], [-4.28, -6.23, 21.82], [-4.28, -2.77, 22.2], [-5.71, -9.38, 22.2], [-4.28, -12.52, 22.58], [-4.28, -8.18, 22.61], [-2.85, -3.36, 23.32], [-4.28, -1.27, 23.37], [-5.71, -9.65, 24.09], [-2.85, -5.3, 24.11], [-5.71, -1.85, 24.49], [-4.28, -8.45, 24.49], [-5.71, -11.62, 24.84], [-2.85, -7.26, 24.92], [-4.28, -2.44, 25.61], [-5.71, -0.36, 25.66], [-4.28, -8.68, 26.38], [-4.27, -4.37, 26.41], [-4.27, -0.93, 26.79], [-5.71, -7.49, 26.79], [-4.24, -10.64, 27.03], [-4.26, -6.31, 27.17], [-2.85, -1.47, 27.98], [-4.28, -12.58, 27.82], [-5.71, -7.75, 28.67], [-2.85, -3.47, 28.84], [-5.7, -12.96, 29.0], [-4.3, -6.55, 29.08], [-5.71, -10.0, 29.17], [-2.85, -5.46, 29.74], [-4.28, -0.24, 30.19], [-2.85, -7.92, 7.45], [-1.43, -2.96, 8.13], [-7.14, -11.72, 8.07], [-7.13, -8.3, 8.46], [-2.85, -1.87, 8.56], [-1.43, -4.93, 8.76], [-1.43, -0.62, 8.85], [-2.85, -8.91, 9.63], [-7.13, -6.85, 9.63], [-2.85, -1.99, 10.39], [-2.86, -10.87, 10.34], [-2.85, -7.41, 10.76], [-1.43, -0.8, 10.75], [-2.86, -3.98, 11.1], [-2.85, -12.82, 11.15], [-7.13, -7.97, 11.88], [-2.85, -5.9, 11.92], [-1.42, -1.06, 12.64], [-7.13, -9.94, 12.64], [-1.43, -6.47, 13.04], [-2.85, -13.07, 13.04], [-1.43, -3.02, 13.42], [-7.13, -11.88, 13.44], [-2.85, -7.05, 14.16], [-1.43, -4.97, 14.21], [-2.85, -0.15, 14.92], [-5.71, -9.0, 14.95], [-2.85, -5.55, 15.33], [-7.13, -12.15, 15.33], [-2.85, -2.09, 15.71], [-5.71, -10.95, 15.73], [-1.43, -6.13, 16.45], [-2.85, -4.04, 16.5], [-7.13, -12.42, 17.21], [-7.13, -8.08, 17.24], [-1.43, -4.62, 17.62], [-2.85, -11.22, 17.62], [-1.43, -1.17, 18.0], [-7.13, -10.03, 18.02], [-5.71, -5.2, 18.74], [-1.43, -3.12, 18.79], [-2.85, -11.5, 19.51], [-5.71, -7.15, 19.53], [-2.85, -3.7, 19.91], [-7.13, -10.3, 19.91], [-2.85, -0.24, 20.29], [-5.71, -9.1, 20.31], [-1.43, -4.28, 21.03], [-2.85, -2.19, 21.08], [-7.13, -10.57, 21.8], [-1.43, -6.23, 21.82], [-1.43, -2.77, 22.2], [-2.85, -9.38, 22.2], [-7.13, -12.52, 22.58], [-7.13, -8.18, 22.61], [-5.71, -3.36, 23.32], [-1.43, -1.27, 23.37], [-2.85, -9.65, 24.09], [-5.71, -5.3, 24.11], [-2.85, -1.85, 24.49], [-7.13, -8.45, 24.49], [-2.85, -11.63, 24.82], [-5.71, -7.25, 24.88], [-1.43, -2.44, 25.61], [-2.85, -0.37, 25.66], [-7.13, -8.68, 26.38], [-1.44, -4.37, 26.41], [-1.43, -0.93, 26.79], [-2.85, -7.51, 26.81], [-7.17, -10.65, 27.03], [-1.45, -6.31, 27.17], [-5.71, -1.44, 27.93], [-7.13, -12.58, 27.82], [-2.85, -7.78, 28.84], [-5.71, -3.37, 28.65], [-2.85, -12.99, 28.97], [-1.41, -6.55, 29.08], [-2.85, -10.1, 29.5], [-5.71, -5.32, 29.49], [-1.42, -0.24, 30.19], [-2.86, -4.41, 42.96], [-5.7, -4.42, 40.49], [-1.42, -3.1, 39.38], [-1.42, -5.74, 39.38], [-2.85, -4.42, 38.3], [-5.7, -4.42, 36.1], [-2.84, -4.31, 33.64], [-1.42, -5.72, 32.66], [-1.43, -3.05, 32.47], [-5.7, -4.46, 31.54], [-5.71, -7.05, 42.96], [-2.85, -7.06, 40.49], [-4.27, -5.74, 39.38], [-4.27, -8.38, 39.38], [-5.7, -7.06, 38.3], [-2.85, -7.06, 36.1], [-5.7, -7.01, 33.82], [-4.26, -8.35, 32.71], [-4.27, -5.72, 32.67], [-2.85, -7.04, 31.59], [-5.71, -12.33, 42.96], [-2.85, -12.34, 40.49], [-4.27, -11.02, 39.38], [-1.42, -0.46, 39.38], [-5.7, -12.34, 38.3], [-2.85, -12.34, 36.1], [-5.7, -12.36, 34.01], [-1.43, -0.47, 32.95], [-4.27, -11.04, 32.86], [-2.85, -12.45, 31.74], [-2.86, -9.69, 42.96], [-5.7, -9.7, 40.49], [-7.13, -8.38, 39.38], [-7.13, -11.02, 39.38], [-2.85, -9.7, 38.3], [-5.7, -9.7, 36.1], [-2.85, -9.69, 33.87], [-7.13, -11.05, 32.86], [-7.13, -8.35, 32.71], [-5.7, -9.77, 31.88], [-5.71, -1.77, 42.96], [-2.85, -1.78, 40.49], [-4.27, -0.46, 39.38], [-4.27, -3.1, 39.38], [-5.7, -1.78, 38.3], [-2.85, -1.78, 36.1], [-5.7, -1.87, 33.8], [-4.26, -3.05, 32.47], [-4.26, -0.47, 32.95], [-2.85, -1.47, 31.54]], "largest_force_eV_per_A": 0.016}, "notes_on_the_results": {"known_limit": "Against measurements of liquid metals on crystals with a gap, this method's works of separation did worse than predicting no change. They are those of ideal, clean faces, and can be many times the measured ones, above all on diamond, SiC and nitrides. ", "warnings": ["The slab of AgCoO₂ carries a field, by which its levels are put 0.16 eV lower at the interface than in its middle. The values are less sure for that.", "Alone, the slab of AgCoO₂ has states deep in its gap, as a face that isn't fully reconstructed does. Its bare levels, the dipole and the work may therefore be far from a real surface's, and so may the line-up where the crystals hardly bond."]}, "run_times": ["structure search with the learned potential PET-MAD and D3 (210 atoms): 485 s on 16 vCPUs (AMD EPYC).", "r²SCAN+rVV10 potentials and edges of a bulk crystal in our DFT code (8 atoms): 4 s on 16 vCPUs (AMD EPYC).", "HSE06 band edges of a bulk crystal in our DFT code (8 atoms): 9 s on 16 vCPUs (AMD EPYC).", "r²SCAN+rVV10 relaxation of a slab in our DFT code, 5 runs (50 to 210 atoms): 82 to 4,024 s each on 16 vCPUs (AMD EPYC, Intel Xeon).", "r²SCAN+rVV10 single point of a slab in our DFT code, 3 runs (160 to 210 atoms): 196 to 595 s each on 60 vCPUs (AMD EPYC, Intel Xeon).", "r²SCAN+rVV10 single point of a slab in our DFT code, 2 runs (50 to 160 atoms): 92 to 388 s each on 16 vCPUs (Intel Xeon)."]}